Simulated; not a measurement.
{"reaction": "Ni(CH2CHCH2)Cp + HCOOH → Ni(HCOO)Cp + CH3CHCH2", "what": "Protolysis in the gas: the HCOO of HCOOH takes the place of CH2CHCH2 on Ni, and that leaves with its H.", "abbreviations": {"Cp": "cyclopentadienyl, C5H5", "CH2CHCH2": "allyl", "HCOO": "formate"}, "about": "One reaction of two uncharged molecules in the gas. The first is a precursor for atomic layer or chemical vapour deposition, a fragment of one or the product of its earlier exchanges, and the other a co-reactant, etchant, by-product or radical that it may meet. Such reactions run where doses overlap, and are only analogues of those on a surface. The reaction was listed by rule, so the same pair may react faster in another way, and its molecules may never have been made. Each is taken as a monomer, though some, such as BH3 and many of Al's, dimerise. Formulas show which atoms are joined, and no multiple bonds.", "method": {"program": "PySCF 2.15.1, in Gaussian basis sets with density fitting. Elements beyond Kr have scalar-relativistic core potentials, and lighter ones no relativity.", "search": "The learned potential OrbMol-v2 searched each molecule's shapes, conformers and spins. It sought the path from random guesses with the bonds half made, and by drawing the free molecules together, and followed each saddle down on both sides. Isomers of one complex are taken to interconvert freely.", "structures": "The lowest few forms of each molecule and the lowest path's saddles were relaxed in ωB97X-D3(BJ), in def2-TZVP with def2-SVP on C and H. So were that path's intermediates, and the reactants' complex and the deepest one where the potential binds them by over 34 kJ/mol, in one whole spin. That functional also gave the harmonic vibrations (by finite differences), the dipoles, the Mayer bond orders and the Hirshfeld charges, whose free atoms are spherical, spin-restricted Hartree–Fock ones.", "energies": "Single points on those structures in def2-TZVPD, with no counterpoise correction. ωB97M-V is the main method, and each molecule has the spin that is lowest in it. Open shells are unrestricted, and so is a singlet saddle, pair's complex or molecule with a partly filled d shell, where ωB97X-D3(BJ) finds that lower. Those states were tested for stability only in that functional, from which the others start. The d⁰ molecules of Cr, Ru and Os were tested too, unless a doubt says otherwise, but are taken as open shells only where all four functionals prefer that by 8 kJ/mol or more, since exact exchange favours it. Other singlet molecules are restricted and untested. r²SCAN has no exact exchange, and usually puts barriers too low. Spin–orbit coupling is left out, but for the levels of free O, OH and halogen atoms, which are from separate first-order PBE0 runs in our DFT code.", "thermal_terms": "Ideal gases at 1 bar, of rigid rotors with unscaled harmonic vibrations, each in one conformer. The entropy of modes under about 100 cm⁻¹ is damped by Grimme's formula. All the methods share these terms.", "rates": "Transition-state theory from the free reactants over each saddle, with Eckart's tunnelling. That is in series with their meeting, as hard spheres 5 Å across, and with the products' parting, by detailed balance with such a meeting (or for a single product, with its falling apart at kT/h). They're forward rates, in the limit of high pressure, with any complex in a steady state. An error of 10 kJ/mol changes one eightfold at 300 °C. The shared entropies' error can be tenfold too, and isn't in the spread."}, "known_errors": ["Against measurements on small molecules, ωB97M-V missed three of our five marks. Its reaction enthalpies are off by 7 kJ/mol on average (8%) in 27 cases with no transition metal, which passed, and by 20 (24%) in 14 with one, which missed. Its 16 rates of abstraction are off threefold on average, which passed. Its 12 other rates are off twentyfold, and their changes between like cases by 106%, which missed. The worst are its only two of transition metals: Ti(NMe2)4 with NH3 is ten million times too slow, for no known reason, and Fe(CO)4 with H2, which changes spin, 20,000 times too fast. Its 20 activation energies are off by 7 kJ/mol (42%), which missed. In that order CCSD(T), which lacks that Ti case, is off by 6%, 16%, elevenfold, eightfold and 21%. Four more cases have no calculated rate. Nearly all the rates are of silanes and germanes, and none is of Mo, W, Ru, Rh or Ir, nor of an exchange between centres, a silylation, an addition to an oxo or a transfer of O.", "In 47 random cases with a rate, most of them small, a separate search from other random starts gave one over ten times higher in 1 (2%), by 300,000 times, and over ten times lower in 2.", "DFT refines only the potential's lowest saddle for a stage, unless that fails. "], "molecules": {"Ni(CH2CHCH2)Cp": {"spin": "singlet", "reacting_bonds": ["Ni–C 1.94 Å, order 0.55; summed over that group's 3 donor atoms, 1.96"], "charges_e": ["Ni +0.10"], "dipole_D": 0.98, "symmetry_number": 1}, "HCOOH": {"spin": "singlet", "reacting_bonds": ["H–O 0.97 Å, order 0.95"], "dipole_D": 1.52, "symmetry_number": 1}, "Ni(HCOO)Cp": {"spin": "triplet", "other_spins_over_it_kJ_mol": {"singlet, as one determinant that mixes spins (⟨S²⟩ is 0.70 in ωB97M-V), so the pure spin's gap can be twice this": {"ωB97M-V": 29.6, "PW6B95-D3(BJ)": 25.5, "PBE0-D3(BJ)": 28.2, "r²SCAN-D4": 15.6}}, "reacting_bonds": ["Ni–O 2.05 Å, order 0.48; summed over that group's 2 donor atoms, 0.95"], "charges_e": ["Ni +0.33"], "dipole_D": 1.45, "symmetry_number": 1}, "CH3CHCH2": {"spin": "singlet", "reacting_bonds": ["H–C 1.10 Å, order 0.96"], "dipole_D": 0.39, "symmetry_number": 1}}, "reaction_enthalpy_at_298_K_kJ_mol": {"ωB97M-V": -53.5, "PW6B95-D3(BJ)": -54.0, "PBE0-D3(BJ)": -46.4, "r²SCAN-D4": -7.0, "range": "47.0 kJ/mol, 117% of their mean size", "signs": "agree"}, "of_which_zero_point_kJ_mol": -5.0, "reaction_entropy_at_298_K_J_mol_K": 42.2, "ωB97M-V_reaction_free_energy_at_1_bar_kJ_mol": {"100 °C": -69.0, "200 °C": -72.7, "300 °C": -76.3, "400 °C": -79.8}, "paths": [{"whole_spin": "singlet", "tries": 176, "path": "The lowest found. A lower one may exist.", "stages": [{"saddle_between": "the reactants' complex and the products' complex, by descents on the potential, whose saddle is like this one", "imaginary_mode_cm-1": "1195i", "enthalpy_over_the_free_reactants_at_298_K_kJ_mol": {"ωB97M-V": 57.0, "PW6B95-D3(BJ)": 55.5, "PBE0-D3(BJ)": 42.2, "r²SCAN-D4": 48.5, "range": "14.8 kJ/mol, 29% of their mean size", "signs": "agree"}, "of_which_zero_point_kJ_mol": -10.9, "entropy_at_298_K_J_mol_K": -165.9, "parting": ["Ni–C 2.01 Å, order 0.72; summed over that group's 3 donor atoms, 0.99", "H–O 1.17 Å, order 0.52"], "forming": ["Ni–O 1.97 Å, order 0.41; summed over that group's 2 donor atoms, 0.44", "H–C 1.49 Å, order 0.45"], "charge_on_the_first_reactants_atoms_e": 0.04, "spin_on_them": -0.03, "structure_Å": "Ni 0.00 0.00 0.00; C -3.25 -0.46 0.32; H -3.42 -1.29 1.01; H -4.13 -0.14 -0.26; C -2.32 0.52 0.69; H -2.40 1.49 0.18; C -1.21 0.36 1.56; H -1.22 -0.51 2.22; H -0.81 1.28 2.01; C 2.03 0.26 -0.85; H 2.82 -0.48 -0.74; C 1.04 0.27 -1.90; H 0.99 -0.44 -2.72; C 0.17 1.37 -1.69; H -0.68 1.65 -2.31; C 0.55 1.96 -0.45; H 0.07 2.82 0.02; C 1.75 1.32 0.03; H 2.29 1.57 0.94; O -0.16 -1.96 -0.01; C -0.92 -2.59 -0.76; H -0.64 -3.62 -1.04; O -2.03 -2.19 -1.25; H -2.49 -1.30 -0.65"}], "lowest_complexes_found": [{"what": "the products' complex", "enthalpy_over_the_free_reactants_at_298_K_kJ_mol": {"ωB97M-V": -57.8, "PW6B95-D3(BJ)": -53.3, "PBE0-D3(BJ)": -53.1, "r²SCAN-D4": -64.0, "range": "10.9 kJ/mol, 19% of their mean size", "signs": "agree"}, "entropy_at_298_K_J_mol_K": -165.5, "parting": ["Ni–C 2.03 Å, order 0.63; summed over that group's 3 donor atoms, 1.19", "H–O 2.66 Å, order 0.00"], "forming": ["Ni–O 1.87 Å, order 0.60; summed over that group's 2 donor atoms, 0.65", "H–C 1.10 Å, order 0.95"], "charge_on_the_first_reactants_atoms_e": 0.34}]}, {"whole_spin": "triplet", "tries": 176, "path": "The lowest found. A lower one may exist.", "stages": [{"saddle_between": "the reactants' complex and the products' complex, by descents on the potential, whose saddle is like this one", "imaginary_mode_cm-1": "1224i", "enthalpy_over_the_free_reactants_at_298_K_kJ_mol": {"ωB97M-V": 29.8, "PW6B95-D3(BJ)": 32.6, "PBE0-D3(BJ)": 22.3, "r²SCAN-D4": 37.9, "range": "15.6 kJ/mol, 51% of their mean size", "signs": "agree"}, "of_which_zero_point_kJ_mol": -10.8, "entropy_at_298_K_J_mol_K": -153.8, "parting": ["Ni–C 2.12 Å, order 0.37; summed over that group's 3 donor atoms, 1.20", "H–O 1.19 Å, order 0.50"], "forming": ["Ni–O 2.09 Å, order 0.38; summed over that group's 2 donor atoms, 0.41", "H–C 1.51 Å, order 0.41"], "charge_on_the_first_reactants_atoms_e": 0.09, "spin_on_them": 1.93, "structure_Å": "Ni 0.00 0.00 0.00; C -2.32 0.16 0.24; H -2.48 -0.92 0.17; H -2.88 0.80 -0.45; C -1.56 0.71 1.24; H -1.51 1.80 1.29; C -0.70 -0.06 2.15; H -1.23 -0.93 2.58; H -0.23 0.55 2.93; C 2.09 0.08 -0.71; H 2.80 -0.72 -0.50; C 1.22 0.16 -1.84; H 1.13 -0.57 -2.64; C 0.45 1.35 -1.72; H -0.31 1.69 -2.42; C 0.85 2.01 -0.52; H 0.45 2.95 -0.14; C 1.87 1.23 0.09; H 2.37 1.46 1.04; O -0.18 -2.07 -0.19; C 0.47 -2.66 0.69; H 0.68 -3.75 0.57; O 0.93 -2.12 1.74; H 0.37 -1.07 1.81"}]}], "rates": {"whole_spin": "triplet", "°C": [100, 200, 300, 400], "log10_rate_constant_cm3_per_molecule_and_s": {"ωB97M-V": [-18.2, -17.3, -16.7, -16.2], "PW6B95-D3(BJ)": [-18.6, -17.6, -16.9, -16.4], "PBE0-D3(BJ)": [-17.2, -16.5, -16.0, -15.6], "r²SCAN-D4": [-19.3, -18.2, -17.4, -16.8], "range": [2.1, 1.7, 1.4, 1.2]}, "ωB97M-V_log10_chance_per_collision": [-8.8, -7.9, -7.3, -6.9], "ωB97M-V_limited_at_300_°C_by": "a saddle", "ωB97M-V_tunnelling_factor_at_the_highest_saddle": [2.7, 1.9, 1.5, 1.4]}, "doubts": ["Some of these results are doubtful; see the notes after them."], "notes_on_the_results": {"doubts": ["The singlet saddle mixes spins (⟨S²⟩ is 0.43 in ωB97M-V, for 0), so one determinant describes it poorly, and nothing was projected out.", "On the potential the singlet saddle's descent towards the reactants stops in a strained form, about 39 kJ/mol over them. The way between the two wasn't sought, so the barrier may be higher.", "The rate is the triplet path's, which the reactants in their lowest spins can reach only by a change of spin. That crossing wasn't calculated, and can make it far slower.", "The singlet path, which the reactants enter with no crossing, gives a log10 rate constant of -19.9 at 300 °C in ωB97M-V, which is what would remain if they never crossed on the way in."]}, "run_times": ["search over shapes, conformers and spins, with the learned potential OrbMol-v2, 4 runs (5 to 19 atoms): 21 to 191 s each on 4 vCPUs (AMD EPYC).", "ωB97X-D3(BJ) relaxations and vibrations, and single points in four functionals, in PySCF, 2 runs (15 to 19 atoms): 1,217 to 2,610 s each on 8 vCPUs (AMD EPYC, Intel Xeon).", "ωB97X-D3(BJ) relaxations and vibrations, and single points in four functionals, in PySCF, 2 runs (5 to 9 atoms): 63 to 117 s each on 4 vCPUs (AMD EPYC).", "search for a reaction's path, with the learned potential OrbMol-v2, 4 runs (24 atoms): 617 to 1,260 s each on 16 vCPUs (AMD EPYC, Intel Xeon).", "ωB97X-D3(BJ) saddle search and vibrations, and single points in four functionals, in PySCF, 2 runs (24 atoms): 6,154 to 6,420 s each on 8 vCPUs (AMD EPYC, Intel Xeon).", "ωB97X-D3(BJ) relaxation of a complex, its vibrations, and single points in four functionals, in PySCF (24 atoms): 3,393 s on 8 vCPUs (AMD EPYC)."]}